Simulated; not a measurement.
{"formula": "Al4GeS4", "space_group": "Pa-3", "property": "orbital make-up of the electronic states", "method": {"name": "r²SCAN, with Löwdin's projections of the states", "program": "our DFT code", "known_error": "In our tests on 61 crystals, our DFT code and VASP agreed within 0.05 eV on a centre and 1 point on a share nine times in ten, but another choice of orbitals often changes a share by 10 to 60% of itself, and typically moves a centre by 0.1 eV, or by 0.3 for an early metal's d and 0.7 for a metal's p."}, "notes": ["Our DFT code projects the states on free atoms' orbitals, made orthogonal by Löwdin's method, and our own script averages over energy, so counts and shares are approximate.", "A shell's centre is the mean energy of the middle 80% of its filled states, over all its element's atoms, and its marks are the means around their 10% and 90% points. Its count includes its share of the bonds, so a formally empty shell has one too.", "Energies are from the valence-band top, and states are counted down to −17 eV. A shell may have gaps between its marks, so its centre is a mean and needn't be a level. Weight in a distant band can pull a mark far out, and the centre too.", "The shares of the highest filled and the lowest empty state are means over any states that are degenerate with them. Those within 0.3 eV can differ, since a flatter band nearby can outweigh that state.", "The remaining notes are on the crystal's structure and ground state.", "The gap in r²SCAN is typically 20 to 30% too narrow, by our tests."], "caution": "Some of these results are doubtful; see the notes after them.", "values": {"filled_shells": {"Al 3p": {"electrons_per_atom": 1.6, "centre_eV": null, "lower_mark_eV": null, "upper_mark_eV": -0.8}, "Ge 4s": {"electrons_per_atom": 1.2, "centre_eV": -7.59, "lower_mark_eV": -8.3, "upper_mark_eV": -4.4}, "Ge 4p": {"electrons_per_atom": 3.3, "centre_eV": -1.14, "lower_mark_eV": -4.2, "upper_mark_eV": -0.3}, "S 3p": {"electrons_per_atom": 4.7, "centre_eV": -3.08, "lower_mark_eV": -5.6, "upper_mark_eV": -1.1}}, "shares_within_0.3_eV_of_the_valence_band_top_percent": {"Ge 4p": 40, "S 3p": 31, "Al 3p": 19, "the rest": 10}, "shares_within_0.3_eV_of_the_conduction_band_bottom_percent": {"Al 3p": 38, "S 3p": 10, "Ge 4p": 4, "Ge 4s": 2, "the rest": 47}, "shares_of_the_highest_filled_state_percent": {"S 3p": 41, "Ge 4p": 37, "Al 3p": 15, "the rest": 7}, "shares_of_the_lowest_empty_state_percent": {"Al 3p": 36, "S 3p": 10, "Ge 4p": 3, "Ge 4s": 2, "the rest": 50}}, "structure": {"cell": {"a": 11.526}, "sites": [["Al", "8c", 0.2213, 0.2213, 0.2213], ["Al", "24d", 0.0384, 0.5691, 0.7227], ["Ge", "8c", 0.0982, 0.0982, 0.0982], ["S", "8c", 0.4158, 0.4158, 0.4158], ["S", "24d", 0.0883, 0.7492, 0.159]], "relaxed_in": "r²SCAN", "starting_structure": "a guess, made by putting other elements into another crystal's structure, and relaxing or resizing it with learned potentials"}, "ground_state": {"method": "r²SCAN", "program": "our DFT code", "energy_above_hull_meV_per_atom": 0, "magnetic_order": "none"}, "notes_on_the_results": {"notes": ["Part of Al 3p lies far down, among the s bands, which pull its lower mark down to −13.2 eV, and can pull its centre too, which comes out at −5.33 eV, so neither is given as a value.", "The rest of the states lies in shells that aren't named, such as most elements' outer s, or in no orbital, as between the atoms. At the conduction-band bottom it is so large that the named shells are a poor description."]}, "run_times": {"this_property": ["Our DFT code, r²SCAN single point with density of states (72 atoms, 3×3×3 k-mesh, 5×5×5 k-mesh for the density of states): 98 s on 16 vCPUs (AMD EPYC)."]}}